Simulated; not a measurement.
{"material": "I-42m Cu₂ZnGeS₄(001) on P4/nmm SnO(001)", "family": "junctions of semiconductors and insulators", "design": {"substrate": "SnO", "film": "Cu2ZnGeS4", "fit": 1}, "method": "One abrupt interface between two stoichiometric slabs in vacuum, at 0 K, with the film strained to the substrate. Indices are on the axes of each space group's standard setting. Each crystal was relaxed beforehand in r²SCAN+rVV10 in VASP. The learned potential PET-MAD ranked its faces and endings, and with D3 chose the arrangement, and but for magnetic metals and some other magnets set the film's thinning and inner displacements and each slab's far face, which DFT holds as they are. r²SCAN+rVV10 in our DFT code (PAW, 480 eV, dipole correction) relaxed up to 6 Å on each side of the interface, and the same atoms of each slab alone, for up to three pairs of endings. The values are those of the pair with the highest work of separation less the cost of its two cuts, which is the potential's less what the bare slabs gain in DFT. Band edges are those of the unstrained bulk crystals in HSE06, plus any spin–orbit shift from r²SCAN in VASP, lined up by the atoms' potentials in each slab's middle, and followed to the interface along any field there.", "check_against_measurements": {"summary": "The valence offsets were compared with published measurements on 103 pairs, whatever face was measured, and the conduction offsets on 40, many of them derived from measured gaps. They were 0.91 and 0.93 eV off (root mean square). Half of the valence offsets were within 0.38 eV, but 19 missed by over 1 eV, and the worst by 3.9 eV. Sorted afterwards, those with a face that is said to be made neutral by a partly filled plane, or with a warning of a field, did no better than predicting no change, and those with a gap of over 6 eV were about 1.2 eV off. The work and the dipole are unchecked. About a fifth of the library was added after this comparison: most of its magnets, ordered alloys and semimetals, every crystal of over 24 atoms, and those with Pr, Nd or a noble gas.", "properties": {"valence offset": {"bar": "missed, with a mean error in a change of 0.92 eV, against a bar of 0.35 and 1.76 for predicting no change", "least_change_taken_as_resolved": "0.95 eV"}, "conduction offset": {"bar": "missed, with a mean error in a change of 0.70 eV, against a bar of 0.35 and 1.42 for predicting no change", "least_change_taken_as_resolved": "0.95 eV"}}}, "warnings": ["Nothing tests how far the two crystals would react in time, or whether this interface could be grown. Other faces, endings or oxygen contents can give very different values."], "caution": "Some of these results are doubtful; see the notes after them.", "substrate": {"formula": "SnO", "space_group": "P4/nmm", "lattice_lengths_A": [3.797, 3.797, 4.771], "face": "(001)", "cells_in_the_ending": 1, "outer_planes_before_relaxing": "Sn, O₂ at 1.2 Å, Sn at 2.3 Å", "on_the_relaxed_bare_face": "each element's outermost atom lies at a depth of 0.0 Å for Sn and 1.2 Å for O", "hse06_gap_eV": 0.24, "r2scan_rvv10_gap_without_spin_orbit_coupling_eV": -0.01, "spin_orbit_coupling_included": true, "bare_ionisation_energy_eV": 4.37, "bare_electron_affinity_eV": 4.13}, "film": {"formula": "Cu2ZnGeS4", "space_group": "I-42m", "lattice_lengths_A": [5.262, 5.262, 10.58], "face": "(001)", "cells_in_the_ending": 1, "outer_planes_before_relaxing": "Cu, S₂ at 1.3 Å, ZnGe at 2.6 Å (the cut goes through a plane of Cu₂, and leaves it partly filled, with Cu)", "on_the_relaxed_bare_face": "each element's outermost atom lies at a depth of 0.0 Å for Cu, 0.2 Å for S, 1.6 Å for Zn and 1.6 Å for Ge", "note": "The lattice lengths are the unstrained crystal's, and the bare levels the strained film's.", "hse06_gap_eV": 1.66, "r2scan_rvv10_gap_without_spin_orbit_coupling_eV": 0.8, "spin_orbit_coupling_included": true, "bare_ionisation_energy_eV": 5.47, "bare_electron_affinity_eV": 3.81}, "fit": "1 cell of Cu₂ZnGeS₄(001) on 2 of SnO(001), with [100] along [110], in 28.8 Å² and 80 atoms; the film is strained by +2.1% and +2.1% in the plane and −2.6% along its normal", "values": {"valence_offset_eV": -0.37, "conduction_offset_eV": 1.05, "work_of_separation_J_per_m2": 0.63, "shortest_distance_across_A": 2.67, "interface_dipole_eV": 0.73, "alignment": "straddling (type I), with the lower conduction edge in SnO and the higher valence edge in SnO"}, "standard_errors": {"valence_offset_eV": 0.2, "conduction_offset_eV": 0.2, "interface_dipole_eV": 0.2}, "definitions": {"valence_offset_eV": "The film's valence edge less the substrate's.", "conduction_offset_eV": "The film's conduction edge less the substrate's.", "work_of_separation_J_per_m2": "The energy to part the interface into two relaxed slabs, with the film still strained.", "shortest_distance_across_A": "The shortest distance between an atom of the substrate and one of the film.", "interface_dipole_eV": "How far joining raises the film's levels against the substrate's, from where a common vacuum level puts them.", "standard_errors": "Rough allowances for tied endings, a field in a slab, charge in r²SCAN's bands or a semimetal's gap on the k-mesh. They aren't statistical, and leave out the method's own error."}, "search": ["the learned potential PET-MAD, with D3's dispersion, relaxed 32 placings, and has a work of separation of 0.66 J/m² for this one", "SnO ends, before relaxing and in one cell of its face, in Sn, O₂ at 1.2 Å, Sn at 2.3 Å", "Cu₂ZnGeS₄ ends, before relaxing and in one cell of its face, in Cu, S₂ at 1.3 Å, ZnGe at 2.6 Å (the cut goes through a plane of Cu₂, and leaves it partly filled, with Cu)"], "other_endings": [], "bonding": "shortest distance across 2.67 Å (Cu–Sn, the film's atom first); contacts within 1.17 times their covalent radii and 0.7 Å of both atoms' shortest: Cu–Sn 6.9 per nm² at 2.67–2.70 Å", "structure": {"cell_A": [[3.797, 3.797, 0.0], [-3.797, 3.797, 0.0], [0.0, 0.0, 61.44]], "symbols": "Sn O O Sn Sn O O Sn Sn O O Sn Sn O O Sn Sn O O Sn Sn O O Sn Sn O O Sn Sn O O Sn Sn O O Sn Sn O O Sn Cu S S Zn Ge S S Cu Cu S S Zn Ge S S Cu Cu S S Zn Ge S S Cu Cu S S Zn Ge S S Cu Cu S S Zn Ge S S Cu", "substrate_atoms": 40, "positions_from_the_learned_potential_A": [[-0.0, 1.9, 6.69], [3.79, 3.8, 7.85], [1.89, 1.9, 7.85], [-1.9, 3.8, 9.0], [0.0, 1.9, 11.59], [0.0, 0.0, 12.75], [1.9, 1.9, 12.75], [-1.9, 3.8, 13.9], [0.0, 1.9, 16.36], [0.0, 0.0, 17.52], [1.9, 1.9, 17.52], [-1.9, 3.8, 18.67], [0.0, 1.9, 21.14], [0.0, 0.0, 22.29], [1.9, 1.9, 22.29], [-1.9, 3.8, 23.44], [-0.02, 1.88, 26.16], [-3.79, 3.8, 27.36], [-1.89, 5.7, 27.18], [-1.87, 3.85, 28.49], [-0.0, 5.7, 6.69], [-0.01, 3.8, 7.85], [1.89, 5.7, 7.85], [1.89, 3.8, 9.0], [-0.0, 5.7, 11.59], [0.0, 3.8, 12.75], [-1.9, 1.9, 12.75], [1.9, 3.8, 13.9], [-0.0, 5.7, 16.36], [0.0, 3.8, 17.52], [-1.9, 1.9, 17.52], [1.9, 3.8, 18.67], [-0.0, 5.7, 21.14], [0.0, 3.8, 22.29], [-1.9, 1.9, 22.29], [1.9, 3.8, 23.44], [0.04, 5.7, 26.16], [0.01, 3.79, 27.29], [1.91, 5.68, 27.44], [1.89, 3.75, 28.41], [1.91, 2.0, 54.75], [2.02, 4.09, 54.52], [-1.97, 3.71, 54.52], [0.03, 3.9, 53.21], [0.03, 0.1, 53.17], [0.05, 1.94, 51.84], [0.02, 5.86, 51.84], [-1.86, 2.0, 50.6], [1.93, 2.0, 50.58], [-1.81, 3.89, 49.33], [1.86, 3.9, 49.33], [0.03, 0.1, 48.01], [0.03, 3.9, 48.01], [0.03, 5.73, 46.69], [0.03, 2.06, 46.69], [1.93, 2.0, 45.43], [-1.87, 2.0, 45.43], [1.99, 3.89, 44.17], [-1.93, 3.9, 44.17], [0.03, 3.9, 42.85], [0.03, 0.1, 42.86], [0.03, 1.93, 41.54], [0.03, 5.86, 41.54], [-1.87, 2.0, 40.28], [1.93, 2.0, 40.28], [-1.81, 3.89, 39.02], [1.86, 3.9, 39.02], [0.03, 0.1, 37.7], [0.03, 3.9, 37.7], [0.03, 5.73, 36.38], [0.03, 2.06, 36.38], [1.93, 1.99, 35.13], [-1.87, 1.99, 35.11], [1.99, 3.88, 33.87], [-1.93, 3.91, 33.87], [0.03, 3.89, 32.53], [0.03, 0.09, 32.55], [-0.15, 1.91, 31.23], [0.15, 5.86, 31.24], [1.89, 2.22, 30.48]], "relaxed_positions_A": [[-0.0, 1.9, 6.69], [3.79, 3.8, 7.85], [1.89, 1.9, 7.85], [-1.9, 3.8, 9.0], [0.0, 1.9, 11.59], [0.0, 0.0, 12.75], [1.9, 1.9, 12.75], [-1.9, 3.8, 13.9], [0.0, 1.9, 16.36], [0.0, 0.0, 17.52], [1.9, 1.9, 17.52], [-1.9, 3.8, 18.67], [0.0, 1.9, 21.14], [0.0, 0.0, 22.29], [1.9, 1.9, 22.29], [-1.9, 3.8, 23.44], [-0.03, 1.92, 26.07], [-3.79, 3.83, 27.27], [-1.89, 5.73, 27.06], [-1.88, 3.89, 28.38], [-0.0, 5.7, 6.69], [-0.01, 3.8, 7.85], [1.89, 5.7, 7.85], [1.89, 3.8, 9.0], [0.0, 5.7, 11.59], [0.0, 3.8, 12.75], [-1.9, 1.9, 12.75], [1.9, 3.8, 13.9], [0.0, 5.7, 16.36], [0.0, 3.8, 17.52], [-1.9, 1.9, 17.52], [1.9, 3.8, 18.67], [0.0, 5.7, 21.14], [0.0, 3.8, 22.29], [-1.9, 1.9, 22.29], [1.9, 3.8, 23.44], [0.05, 5.74, 26.07], [0.01, 3.83, 27.2], [1.91, 5.73, 27.37], [1.89, 3.77, 28.37], [1.9, 1.97, 54.69], [2.01, 4.06, 54.46], [-1.98, 3.68, 54.46], [0.01, 3.87, 53.15], [0.01, 0.07, 53.11], [0.03, 1.91, 51.78], [0.01, 5.82, 51.78], [-1.88, 1.96, 50.54], [1.92, 1.96, 50.52], [-1.82, 3.86, 49.26], [1.85, 3.86, 49.27], [0.01, 0.06, 47.95], [0.01, 3.86, 47.95], [0.02, 5.7, 46.63], [0.02, 2.02, 46.63], [1.92, 1.96, 45.37], [-1.88, 1.96, 45.37], [1.97, 3.86, 44.11], [-1.95, 3.86, 44.11], [0.01, 3.86, 42.79], [0.01, 0.06, 42.79], [0.02, 1.9, 41.48], [0.02, 5.82, 41.48], [-1.88, 1.96, 40.21], [1.92, 1.96, 40.22], [-1.82, 3.86, 38.96], [1.85, 3.86, 38.96], [0.01, 0.06, 37.64], [0.01, 3.86, 37.64], [0.02, 5.7, 36.32], [0.02, 2.02, 36.32], [1.92, 1.96, 35.07], [-1.88, 1.96, 35.05], [1.98, 3.85, 33.8], [-1.95, 3.87, 33.8], [0.02, 3.86, 32.47], [0.02, 0.06, 32.48], [-0.13, 1.88, 31.15], [0.15, 5.83, 31.15], [1.91, 1.97, 30.33]], "largest_force_eV_per_A": 0.019}, "notes_on_the_results": {"known_limit": "Our DFT code often warns that a k-mesh, which is shifted off Γ, lacks the crystal's symmetry. For 107 bulk crystals with that warning, the HSE06 gaps were within 0.1 eV of VASP's. Its effect on the slabs is untested. ", "warnings": ["r²SCAN all but closes SnO's gap, so its edges are less sure.", "Cu₂ZnGeS₄'s bare levels, and so the dipole, are those of its partly filled plane, and may be far from a real surface's. So may the line-up, where the crystals hardly bond.", "In r²SCAN's narrower gaps the two crystals' bands overlap, so charge that passes between them may make the offsets too small."]}, "run_times": ["structure search with the learned potential PET-MAD and D3 (80 atoms): 166 s on 16 vCPUs (AMD EPYC).", "r²SCAN+rVV10 potentials and edges of a bulk crystal in our DFT code, 2 runs (4 to 8 atoms): 7 s each on 16 vCPUs (AMD EPYC, Intel Xeon).", "HSE06 band edges of a bulk crystal in our DFT code, 2 runs (4 to 8 atoms): 8 to 18 s each on 16 vCPUs (AMD EPYC).", "r²SCAN+rVV10 relaxation of a slab in our DFT code, 3 runs (40 to 80 atoms): 47 to 310 s each on 16 vCPUs (AMD EPYC, Intel Xeon).", "r²SCAN+rVV10 single point of a slab in our DFT code, 3 runs (40 to 80 atoms): 16 to 90 s each on 16 vCPUs (AMD EPYC)."]}